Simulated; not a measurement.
{"formula": "Cs6ZnS4", "space_group": "P6_3mc", "property": "effective masses", "method": {"name": "r²SCAN+rVV10 without spin–orbit coupling or phonons, as the bare bands' conductivity masses, averaged over each edge's carriers at 300 K", "program": "The DFT code and BoltzTraP2 26.3.1", "known_error": "We have no test on bands as narrow as its holes', whose masses depend strongly on the functional, and whose real carriers often hop as small polarons, while in our tests the electrons' masses of 12 semiconductors were 8% off HSE06's."}, "notes": ["A carrier's mass is the harmonic mean over directions.", "The distance to the next band is the least at one k-point, among the states within 0.1 eV of the edge.", "A density-of-states mass gives the effective density of states at 300 K, and can lie under the conductivity mass where a band isn't parabolic.", "The remaining notes are on the crystal's structure and ground state.", "The gap in r²SCAN+rVV10 is typically 20 to 30% too narrow, by our tests."], "structure": {"cell": {"a": 10.455, "c": 8.342}, "sites": [["Cs", "6c", 0.1446, 0.8554, 0], ["Cs", "6c", 0.4682, 0.5318, 0.3158], ["Zn", "2b", "1/3", "2/3", 0.708], ["S", "2b", "1/3", "2/3", -0.0015], ["S", "6c", 0.2055, 0.7945, 0.6184]], "relaxed_in": "r²SCAN+rVV10", "starting_structure": "a guess, made by putting other elements into another crystal's structure, and relaxing or resizing it with learned potentials"}, "values": {"electron_mass_mₑ": 0.51, "electron_masses_by_direction_mₑ": {"in the ab plane": 0.48, "along c": 0.57}, "electron_density_of_states_mass_mₑ": 0.48, "effective_density_of_conduction_states_at_300_K_per_cm3": 8.3e+18, "conduction_bottom_at": "Γ", "distance_to_the_next_conduction_band_eV": 0.62, "hole_mass_mₑ": 3.0, "hole_masses_by_direction_mₑ": {"in the ab plane": 3.3, "along c": 2.6}, "hole_density_of_states_mass_mₑ": 2.5, "effective_density_of_valence_states_at_300_K_per_cm3": 9.8e+19, "valence_top_at": "Γ", "distance_to_the_next_valence_band_eV": 0.04}, "ground_state": {"method": "r²SCAN+rVV10", "program": "dft", "energy_above_hull_meV_per_atom": 3, "magnetic_order": "none"}, "run_times": {"this_property": ["r²SCAN+rVV10 single point with band energies, 5 runs (22 atoms, 3×3×3 k-mesh): from 13 s (bands at 12 k-points) to 6.0 min (bands at 320 k-points) on 16 vCPUs (Intel Xeon), summing to 9.9 min.", "BoltzTraP2, band interpolation and Boltzmann transport (22 atoms, 14 bands, 74 irreducible k-points): 3 s on 4 vCPUs (Intel Xeon).", "Together these used 2.7 vCPU-hours."]}}